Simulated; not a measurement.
{"formula": "Na8VAs4", "space_group": "Fd-3m", "property": "Bader charges", "method": {"name": "r²SCAN, with Bader's analysis of the density", "program": "our DFT code", "known_error": "In our tests on over 100 crystals, our DFT code's and VASP's mean charges of an element differed by 0.01 e in the median, and by about 0.3 e at most, in perchlorates, where our DFT code's match a calculation with all the electrons."}, "notes": ["A Bader charge is not an oxidation state: in a salt it's usually smaller, and in an alloy it also counts how the atoms share the space.", "Our own script averages the atoms' charges, and gives any maximum of the density on a bond between two like atoms of a non-metal or metalloid to those atoms.", "Electrons between the atoms, as in an electride, count as an atom's unless the density has a maximum there.", "The remaining notes are on the crystal's structure and ground state.", "r²SCAN can give a metal moments that are too large, or that the real one lacks, and can choose the wrong order."], "caution": "The crystal's structure or ground state is in some doubt; see the notes after the results.", "structure": {"origin_choice": 2, "cell": {"a": 13.655}, "sites": [["Na", "16c", 0, 0, 0], ["Na", "48f", 0.404, 0.125, 0.125], ["V", "8a", 0.125, 0.125, 0.125], ["As", "32e", 0.2287, 0.2287, 0.2287]], "relaxed_in": "r²SCAN", "starting_structure": "a guess, made by putting other elements into another crystal's structure, and relaxing or resizing it with learned potentials"}, "values": {"mean_charges_e": {"Na": 0.8, "V": 1.09, "As": -1.87}, "mean_basin_volumes_Å3": {"Na": 11.2, "V": 12.7, "As": 53.5}}, "ground_state": {"method": "r²SCAN", "program": "our DFT code", "energy_above_hull_meV_per_atom": 0, "magnetic_order": "ferromagnetic"}, "notes_on_the_results": {"notes": ["The remaining notes are on the crystal's structure and ground state.", "The ground state's bands, in r²SCAN, touch or overlap only slightly, and that functional can close a real gap."]}, "run_times": {"this_property": ["Our DFT code, r²SCAN single point with Bader charges (26 atoms, 5×5×5 k-mesh, spin-polarised): 35 s on 16 vCPUs (Intel Xeon)."]}}